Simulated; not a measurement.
{"formula": "Pd6InO8", "space_group": "Fm-3m", "property": "magnetic ground state among collinear orders", "method": {"name": "r²SCAN", "program": "dft", "known_error": "On oxides and halides that come out as metals without a U in our tests, it told rightly whether a magnet has a net moment or is an antiferromagnet in 25 of 44, and gave moments to 32 of 38 that have no magnetic order. Its competing phases and elements may have used any of our builds. Put on one zero, their energies agreed within 0.13 meV per atom in nine of ten, but about one magnetic run in fifty ended in another state."}, "structure": {"cell": {"a": 9.519}, "sites": [["Pd", "24d", 0, 0.25, 0.25], ["In", "4a", 0, 0, 0], ["O", "32f", 0.1383, 0.1383, 0.1383]], "relaxed_in": "r²SCAN", "starting_structure": "a guess, made by putting other elements into another crystal's structure, and relaxing or resizing it with learned potentials"}, "values": {"magnetic_order": "none", "kind_of_order_is_decided_in_this_method": true, "net_moment_μB_per_formula_unit": 0.0}, "ground_state": {"method": "r²SCAN", "program": "dft", "energy_above_hull_meV_per_atom": 0}, "notes_on_the_results": {"notes": ["No lower state came from starting with parallel or opposed spins.", "The ground state's Fermi level lies about 0.3 eV below a gap of about 1.2 eV, with 1 hole between them for every 15 atoms."]}}